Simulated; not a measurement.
{"formula": "LuCrO4Cl", "space_group": "C2/m", "property": "Bader charges", "method": {"name": "r²SCAN, with Bader's analysis of the density", "program": "our DFT code", "known_error": "In our tests on over 100 crystals, our DFT code's and VASP's mean charges of an element differed by 0.01 e in the median, and by about 0.3 e at most, in perchlorates, where our DFT code's match a calculation with all the electrons."}, "notes": ["Sites are numbered by element in the order of the structure's list, and are given only where an element's atoms differ by 0.05 e or more.", "A Bader charge is not an oxidation state: in a salt it's usually smaller, and in an alloy it also counts how the atoms share the space.", "Our own script averages the atoms' charges, and gives any maximum of the density on a bond between two like atoms of a non-metal or metalloid to those atoms.", "The remaining notes are on the crystal's structure and ground state.", "The gap in r²SCAN is typically 20 to 30% too narrow, by our tests."], "structure": {"cell": {"a": 9.771, "b": 6.995, "c": 6.527, "beta": 105.61}, "sites": [["Lu", "4i", 0.2238, 0, 0.1131], ["Cr", "4i", 0.3613, 0, 0.7306], ["Cl", "4i", 0.0145, 0, 0.7614], ["O", "4i", 0.2871, 0, 0.4784], ["O", "4i", 0.4678, 0, 0.2265], ["O", "8j", 0.1913, 0.3147, 0.1482]], "relaxed_in": "r²SCAN", "starting_structure": "a guess, made by putting other elements into a known structure and scaling its cell"}, "values": {"mean_charges_e": {"Lu": 2.27, "Cr": 2.23, "Cl": -0.7, "O": -0.95}, "charges_of_unlike_sites_e": {"O1": -0.87, "O2": -0.89, "O3": -1.03}, "mean_basin_volumes_Å3": {"Lu": 11.8, "Cr": 7.1, "Cl": 28.1, "O": 15.0}}, "ground_state": {"method": "r²SCAN", "program": "our DFT code", "energy_above_hull_meV_per_atom": 0, "magnetic_order": "none"}, "run_times": {"this_property": ["Our DFT code, r²SCAN single point with Bader charges (14 atoms, 180 k-points): 45 s on 4 vCPUs (Intel Xeon)."]}}